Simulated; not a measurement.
{"series": "Ag clusters on Ti(0001)", "what_changes": "the number of atoms", "about": "These values are gathered from the members' own records, and the series may have further members that aren't given here. A pair of members is compared in the methods that have both. The methods disagree on it if two put it in opposite orders, each by more than any stated margin, and it's otherwise too close to tell if one is within that margin. Signs are counted likewise. A percentage is null where the mean size is within the margin. Agreement between methods doesn't show that they're right.", "quantities": [{"quantity": "binding of the last atom, against a lone adatom, in eV", "methods_and_checks": ["Slab DFT in our DFT code, on the lowest flat and heaped clusters that a search with learned potentials and DFT found. Each semilocal method relaxed those, and any hybrid's or VASP's values are single points. A positive binding is a gain. One that breaks or much stretches a bond of the slab counts as reacted, and is used only where no other was found, or where most clusters react. A cluster is heaped if an atom sits on top of others, or stands over 1.2 Å above one and clearly further from the slab, so an upright one counts. Any other is called flat, and can be tilted, puckered or even three-dimensional. Either may be a saddle. This method missed our own marks against measurements. In r²SCAN+rVV10, dimers' binding on metals had a median error of 47% (0.09 eV; always guessing the measured median gives 34%), too strong in 6 of 14, with the right sign in 10 of 11 changes over 0.1 eV. Lone atoms' binding, nearly all on metals, had a median error of 26% (0.53 eV; always guessing the measured median gives 15%), too strong in 21 of 26, with the right sign in 48 of 62 changes over 0.1 eV. Whether the flat cluster of six is the lower gave the observed wetting in 50 of 59 pairs, and wrongly said 'wets' in 9 and 'does not wet' in 0, while guessing that metals alone are wetted gets 50. No nitride, silica or passivated face was among these. The search can miss a form's lowest cluster, and the slab, its mesh or a sheet's cell can be too small. A search of twice the effort from another seed, on 25 random pairs whose surface mostly stays intact, ended over 0.1 eV lower for 8 of 129 structures and as much higher for 1 (by at most 1.2 eV, or 11% of that one's binding against free atoms). It found 6 forms that the first hadn't, and missed 3. With a denser mesh (and a metal one layer thicker) or a wider sheet, the binding per atom of 12 clusters of four against free atoms moved by at most 0.09 eV (2%). Heaped less flat moved by at most 0.11 eV (10% of its mean size), but for one case whose new search missed the lowest heap, by 2.0 eV."], "members": [{"member": "2 atoms", "note": "Its own record lists doubts.", "PBEsol": 0.09, "r²SCAN+rVV10": 0.26, "RPBE": 0.1}, {"member": "3 atoms", "note": "Its own record lists doubts.", "PBEsol": 0.15, "r²SCAN+rVV10": 0.23, "RPBE": 0.07}, {"member": "4 atoms", "note": "Its own record lists doubts.", "PBEsol": 0.11, "r²SCAN+rVV10": 0.25, "RPBE": 0.0}, {"member": "5 atoms", "note": "Its own record lists doubts.", "PBEsol": 0.14, "r²SCAN+rVV10": 0.38, "RPBE": 0.1}, {"member": "6 atoms", "note": "Its own record lists doubts.", "PBEsol": 0.2, "r²SCAN+rVV10": 0.34, "RPBE": 0.11}], "agreement": {"margin": 0.05, "all methods": {"on_each_member's_sign": {"agree": 4, "disagree": 0, "too_close_to_tell": 1}, "on_each_pair's_order": {"agree": 1, "disagree": 0, "too_close_to_tell": 9}}, "r²SCAN+rVV10 against PBEsol": {"on_each_member's_sign": {"agree": 5, "disagree": 0}, "on_each_pair's_order": {"agree": 2, "disagree": 0, "too_close_to_tell": 8}, "mean_difference": 0.154, "mean_absolute_difference_as_percent_of_the_mean_size": 111.6, "mean_absolute_difference_in_changes_between_members_as_percent_of_their_mean_size": 134.6}, "RPBE against PBEsol": {"on_each_member's_sign": {"agree": 4, "disagree": 0, "too_close_to_tell": 1}, "on_each_pair's_order": {"agree": 1, "disagree": 0, "too_close_to_tell": 9}, "mean_difference": -0.062, "mean_absolute_difference_as_percent_of_the_mean_size": 47.8, "mean_absolute_difference_in_changes_between_members_as_percent_of_their_mean_size": 111.5}}}, {"quantity": "energy per atom over the bulk metal, in eV", "methods_and_checks": ["Slab DFT in our DFT code, on the lowest flat and heaped clusters that a search with learned potentials and DFT found. Each semilocal method relaxed those, and any hybrid's or VASP's values are single points. A positive binding is a gain. One that breaks or much stretches a bond of the slab counts as reacted, and is used only where no other was found, or where most clusters react. A cluster is heaped if an atom sits on top of others, or stands over 1.2 Å above one and clearly further from the slab, so an upright one counts. Any other is called flat, and can be tilted, puckered or even three-dimensional. Either may be a saddle. This method missed our own marks against measurements. In r²SCAN+rVV10, dimers' binding on metals had a median error of 47% (0.09 eV; always guessing the measured median gives 34%), too strong in 6 of 14, with the right sign in 10 of 11 changes over 0.1 eV. Lone atoms' binding, nearly all on metals, had a median error of 26% (0.53 eV; always guessing the measured median gives 15%), too strong in 21 of 26, with the right sign in 48 of 62 changes over 0.1 eV. Whether the flat cluster of six is the lower gave the observed wetting in 50 of 59 pairs, and wrongly said 'wets' in 9 and 'does not wet' in 0, while guessing that metals alone are wetted gets 50. No nitride, silica or passivated face was among these. The search can miss a form's lowest cluster, and the slab, its mesh or a sheet's cell can be too small. A search of twice the effort from another seed, on 25 random pairs whose surface mostly stays intact, ended over 0.1 eV lower for 8 of 129 structures and as much higher for 1 (by at most 1.2 eV, or 11% of that one's binding against free atoms). It found 6 forms that the first hadn't, and missed 3. With a denser mesh (and a metal one layer thicker) or a wider sheet, the binding per atom of 12 clusters of four against free atoms moved by at most 0.09 eV (2%). Heaped less flat moved by at most 0.11 eV (10% of its mean size), but for one case whose new search missed the lowest heap, by 2.0 eV."], "members": [{"member": "2 atoms", "note": "Its own record lists doubts.", "PBEsol": -0.24, "r²SCAN+rVV10": 0.02, "RPBE": -0.44}, {"member": "3 atoms", "note": "Its own record lists doubts.", "PBEsol": -0.27, "r²SCAN+rVV10": -0.01, "RPBE": -0.44}, {"member": "4 atoms", "note": "Its own record lists doubts.", "PBEsol": -0.28, "r²SCAN+rVV10": -0.03, "RPBE": -0.43}, {"member": "5 atoms", "note": "Its own record lists doubts.", "PBEsol": -0.29, "r²SCAN+rVV10": -0.07, "RPBE": -0.44}, {"member": "6 atoms", "note": "Its own record lists doubts.", "PBEsol": -0.31, "r²SCAN+rVV10": -0.09, "RPBE": -0.45}], "agreement": {"margin": 0.04, "all methods": {"on_each_member's_sign": {"agree": 2, "disagree": 0, "too_close_to_tell": 3}, "on_each_pair's_order": {"agree": 0, "disagree": 0, "too_close_to_tell": 10}}, "r²SCAN+rVV10 against PBEsol": {"on_each_member's_sign": {"agree": 2, "disagree": 0, "too_close_to_tell": 3}, "on_each_pair's_order": {"agree": 2, "disagree": 0, "too_close_to_tell": 8}, "mean_difference": 0.242, "mean_absolute_difference_as_percent_of_the_mean_size": 87.1, "mean_absolute_difference_in_changes_between_members_as_percent_of_their_mean_size": null}, "RPBE against PBEsol": {"on_each_member's_sign": {"agree": 5, "disagree": 0}, "on_each_pair's_order": {"agree": 0, "disagree": 0, "too_close_to_tell": 10}, "mean_difference": -0.162, "mean_absolute_difference_as_percent_of_the_mean_size": 58.3, "mean_absolute_difference_in_changes_between_members_as_percent_of_their_mean_size": null}}}, {"quantity": "heaped less flat, for the whole cluster (positive if flat is lower), in eV", "methods_and_checks": ["Slab DFT in our DFT code, on the lowest flat and heaped clusters that a search with learned potentials and DFT found. Each semilocal method relaxed those, and any hybrid's or VASP's values are single points. A positive binding is a gain. One that breaks or much stretches a bond of the slab counts as reacted, and is used only where no other was found, or where most clusters react. A cluster is heaped if an atom sits on top of others, or stands over 1.2 Å above one and clearly further from the slab, so an upright one counts. Any other is called flat, and can be tilted, puckered or even three-dimensional. Either may be a saddle. This method missed our own marks against measurements. In r²SCAN+rVV10, dimers' binding on metals had a median error of 47% (0.09 eV; always guessing the measured median gives 34%), too strong in 6 of 14, with the right sign in 10 of 11 changes over 0.1 eV. Lone atoms' binding, nearly all on metals, had a median error of 26% (0.53 eV; always guessing the measured median gives 15%), too strong in 21 of 26, with the right sign in 48 of 62 changes over 0.1 eV. Whether the flat cluster of six is the lower gave the observed wetting in 50 of 59 pairs, and wrongly said 'wets' in 9 and 'does not wet' in 0, while guessing that metals alone are wetted gets 50. No nitride, silica or passivated face was among these. The search can miss a form's lowest cluster, and the slab, its mesh or a sheet's cell can be too small. A search of twice the effort from another seed, on 25 random pairs whose surface mostly stays intact, ended over 0.1 eV lower for 8 of 129 structures and as much higher for 1 (by at most 1.2 eV, or 11% of that one's binding against free atoms). It found 6 forms that the first hadn't, and missed 3. With a denser mesh (and a metal one layer thicker) or a wider sheet, the binding per atom of 12 clusters of four against free atoms moved by at most 0.09 eV (2%). Heaped less flat moved by at most 0.11 eV (10% of its mean size), but for one case whose new search missed the lowest heap, by 2.0 eV."], "members": [{"member": "4 atoms", "note": "Its own record lists doubts.", "PBEsol": 1.35, "r²SCAN+rVV10": 1.12, "RPBE": 1.01}, {"member": "5 atoms", "note": "Its own record lists doubts.", "PBEsol": 1.17, "r²SCAN+rVV10": 1.02, "RPBE": 0.96}, {"member": "6 atoms", "note": "Its own record lists doubts.", "PBEsol": 1.22, "r²SCAN+rVV10": 1.0, "RPBE": 0.98}], "agreement": {"margin": 0.05, "all methods": {"on_each_member's_sign": {"agree": 3, "disagree": 0}, "on_each_pair's_order": {"agree": 0, "disagree": 0, "too_close_to_tell": 3}}, "r²SCAN+rVV10 against PBEsol": {"on_each_member's_sign": {"agree": 3, "disagree": 0}, "on_each_pair's_order": {"agree": 2, "disagree": 0, "too_close_to_tell": 1}, "mean_difference": -0.2, "mean_absolute_difference_as_percent_of_the_mean_size": 16.0, "mean_absolute_difference_in_changes_between_members_as_percent_of_their_mean_size": 44.4}, "RPBE against PBEsol": {"on_each_member's_sign": {"agree": 3, "disagree": 0}, "on_each_pair's_order": {"agree": 0, "disagree": 0, "too_close_to_tell": 3}, "mean_difference": -0.263, "mean_absolute_difference_as_percent_of_the_mean_size": 21.1, "mean_absolute_difference_in_changes_between_members_as_percent_of_their_mean_size": 72.2}}}]}